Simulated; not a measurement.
{"reaction": "ScCp3 + HI → ScCp2I + CpH", "what": "Protolysis in the gas: the I of HI takes the place of Cp on Sc, and that leaves with its H.", "abbreviations": {"CpH": "cyclopentadiene, C5H6", "Cp": "cyclopentadienyl, C5H5"}, "about": "One reaction of two uncharged molecules in the gas. The first is a precursor for atomic layer or chemical vapour deposition, a fragment of one or the product of its earlier exchanges, and the other a co-reactant, etchant, by-product or radical that it may meet. Such reactions run where doses overlap, and are only analogues of those on a surface. The reaction was listed by rule, so the same pair may react faster in another way, and its molecules may never have been made. Each is taken as a monomer, though some, such as BH3 and many of Al's, dimerise. Formulas show which atoms are joined, and no multiple bonds.", "method": {"program": "PySCF 2.15.1, in Gaussian basis sets with density fitting. Elements beyond Kr have scalar-relativistic core potentials, and lighter ones no relativity.", "search": "The learned potential OrbMol-v2 searched each molecule's shapes, conformers and spins. It sought the path from random guesses with the bonds half made, and by drawing the free molecules together, and followed each saddle down on both sides. Isomers of one complex are taken to interconvert freely.", "structures": "The lowest few forms of each molecule and the lowest path's saddles were relaxed in ωB97X-D3(BJ), in def2-TZVP with def2-SVP on C and H. So were that path's intermediates, and the reactants' complex and the deepest one where the potential binds them by over 34 kJ/mol, in one whole spin. That functional also gave the harmonic vibrations (by finite differences), the dipoles, the Mayer bond orders and the Hirshfeld charges, whose free atoms are spherical, spin-restricted Hartree–Fock ones.", "energies": "Single points on those structures in def2-TZVPD, with no counterpoise correction. ωB97M-V is the main method, and each molecule has the spin that is lowest in it. Open shells are unrestricted, and so is a singlet saddle, pair's complex or molecule with a partly filled d shell, where ωB97X-D3(BJ) finds that lower. Those states were tested for stability only in that functional, from which the others start. The d⁰ molecules of Cr, Ru and Os were tested too, unless a doubt says otherwise, but are taken as open shells only where all four functionals prefer that by 8 kJ/mol or more, since exact exchange favours it. Other singlet molecules are restricted and untested. r²SCAN has no exact exchange, and usually puts barriers too low. Spin–orbit coupling is left out, but for the levels of free O, OH and halogen atoms, which are from separate first-order PBE0 runs in our DFT code.", "thermal_terms": "Ideal gases at 1 bar, of rigid rotors with unscaled harmonic vibrations, each in one conformer. The entropy of modes under about 100 cm⁻¹ is damped by Grimme's formula. All the methods share these terms.", "rates": "Transition-state theory from the free reactants over each saddle, with Eckart's tunnelling. That is in series with their meeting, as hard spheres 5 Å across, and with the products' parting, by detailed balance with such a meeting (or for a single product, with its falling apart at kT/h). They're forward rates, in the limit of high pressure, with any complex in a steady state. An error of 10 kJ/mol changes one eightfold at 300 °C. The shared entropies' error can be tenfold too, and isn't in the spread."}, "known_errors": ["Against measurements on small molecules, ωB97M-V missed three of our five marks. Its reaction enthalpies are off by 7 kJ/mol on average (8%) in 27 cases with no transition metal, which passed, and by 20 (24%) in 14 with one, which missed. Its 16 rates of abstraction are off threefold on average, which passed. Its 12 other rates are off twentyfold, and their changes between like cases by 106%, which missed. The worst are its only two of transition metals: Ti(NMe2)4 with NH3 is ten million times too slow, for no known reason, and Fe(CO)4 with H2, which changes spin, 20,000 times too fast. Its 20 activation energies are off by 7 kJ/mol (42%), which missed. In that order CCSD(T), which lacks that Ti case, is off by 6%, 16%, elevenfold, eightfold and 21%. Four more cases have no calculated rate. Nearly all the rates are of silanes and germanes, and none is of Mo, W, Ru, Rh or Ir, nor of an exchange between centres, a silylation, an addition to an oxo or a transfer of O.", "In 47 random cases with a rate, most of them small, a separate search from other random starts gave one over ten times higher in 1 (2%), by 300,000 times, and over ten times lower in 2.", "DFT refines only the potential's lowest saddle for a stage, unless that fails. "], "molecules": {"ScCp3": {"spin": "singlet", "reacting_bonds": ["Sc–C 2.51 Å, order 0.34; summed over that group's 5 donor atoms, 1.66"], "charges_e": ["Sc +0.43"], "dipole_D": 0.01, "symmetry_number": 3}, "HI": {"spin": "singlet", "reacting_bonds": ["H–I 1.61 Å, order 0.99"], "dipole_D": 0.51, "symmetry_number": 1}, "ScCp2I": {"spin": "singlet", "reacting_bonds": ["Sc–I 2.72 Å, order 0.99"], "charges_e": ["Sc +0.40"], "dipole_D": 4.42, "symmetry_number": 1}, "CpH": {"spin": "singlet", "reacting_bonds": ["H–C 1.11 Å, order 0.92"], "dipole_D": 0.49, "symmetry_number": 2}}, "reaction_enthalpy_at_298_K_kJ_mol": {"ωB97M-V": -93.5, "PW6B95-D3(BJ)": -84.1, "PBE0-D3(BJ)": -100.5, "r²SCAN-D4": -91.8, "range": "16.4 kJ/mol, 18% of their mean size", "signs": "agree"}, "of_which_zero_point_kJ_mol": 10.2, "ωB97M-V_reaction_free_energy_at_1_bar_kJ_mol": {"100 °C": -113.4, "200 °C": -118.1, "300 °C": -122.5, "400 °C": -126.6}, "paths": [{"whole_spin": "singlet", "tries": 208, "path": "The lowest found. A lower one may exist.", "stages": [{"imaginary_mode_cm-1": "78i", "enthalpy_over_the_free_reactants_at_298_K_kJ_mol": {"ωB97M-V": 15.9, "PW6B95-D3(BJ)": 5.8, "PBE0-D3(BJ)": -5.5, "r²SCAN-D4": -3.8, "range": "21.4 kJ/mol, of values near zero", "signs": "differ"}, "of_which_zero_point_kJ_mol": -0.5, "entropy_at_298_K_J_mol_K": -140.6, "parting": ["Sc–C 2.56 Å, order 0.36; summed over that group's 5 donor atoms, 0.87", "H–I 1.69 Å, order 0.73"], "forming": ["Sc–I 3.18 Å, order 0.36", "H–C 1.90 Å, order 0.14"], "charge_on_the_first_reactants_atoms_e": -0.09, "structure_Å": "Sc 0.00 0.00 0.00; C -1.62 -2.33 -2.46; H -1.62 -3.38 -2.76; C -0.75 -1.33 -2.95; H -0.06 -1.44 -3.79; C -1.09 -0.10 -2.31; H -0.72 0.88 -2.61; C -2.15 -0.37 -1.40; H -2.74 0.37 -0.85; C -2.48 -1.75 -1.53; H -3.26 -2.27 -0.97; C 0.49 2.36 -0.58; H 0.95 2.59 -1.54; C -0.89 2.30 -0.31; H -1.69 2.47 -1.04; C -1.07 1.95 1.05; H -2.02 1.81 1.56; C 0.22 1.84 1.64; H 0.42 1.59 2.68; C 1.18 2.06 0.63; H 2.26 2.02 0.76; C -0.34 -1.14 2.14; H -0.90 -0.63 2.93; C 1.06 -1.09 1.94; H 1.78 -0.53 2.54; C 1.37 -1.90 0.83; H 2.37 -2.08 0.43; C 0.16 -2.43 0.31; H 0.06 -3.07 -0.56; C -0.89 -1.98 1.14; H -1.95 -2.22 1.03; I 2.49 -0.25 -1.97; H 0.99 -0.96 -2.26"}], "lowest_complexes_found": [{"what": "the products' complex", "enthalpy_over_the_free_reactants_at_298_K_kJ_mol": {"ωB97M-V": -136.3, "PW6B95-D3(BJ)": -132.3, "PBE0-D3(BJ)": -140.5, "r²SCAN-D4": -130.8, "range": "9.7 kJ/mol, 7% of their mean size", "signs": "agree"}, "entropy_at_298_K_J_mol_K": -125.0, "parting": ["Sc–C 2.94 Å, order 0.17; summed over that group's 5 donor atoms, 0.29", "H–I 3.14 Å, order 0.00"], "forming": ["Sc–I 2.77 Å, order 0.94", "H–C 1.10 Å, order 0.90"], "charge_on_the_first_reactants_atoms_e": 0.24}]}], "rates": {"°C": [100, 200, 300, 400], "log10_rate_constant_cm3_per_molecule_and_s": {"ωB97M-V": [-16.0, -15.5, -15.1, -14.8], "PW6B95-D3(BJ)": [-14.6, -14.4, -14.1, -14.0], "PBE0-D3(BJ)": [-13.1, -13.1, -13.1, -13.1], "r²SCAN-D4": [-13.3, -13.3, -13.3, -13.2], "range": [2.9, 2.4, 2.0, 1.7]}, "ωB97M-V_log10_chance_per_collision": [-6.4, -5.9, -5.5, -5.3], "ωB97M-V_limited_at_300_°C_by": "a saddle", "ωB97M-V_tunnelling_factor_at_the_highest_saddle": [1.0, 1.0, 1.0, 1.0]}, "run_times": ["search over shapes, conformers and spins, with the learned potential OrbMol-v2 (31 atoms): 232 s on 16 vCPUs (AMD EPYC).", "ωB97X-D3(BJ) relaxations and vibrations, and single points in four functionals, in PySCF (31 atoms): 3,483 s on 16 vCPUs (AMD EPYC).", "search over shapes, conformers and spins, with the learned potential OrbMol-v2, 3 runs (2 to 22 atoms): 7 to 128 s each on 4 vCPUs (AMD EPYC, Intel Xeon).", "ωB97X-D3(BJ) relaxations and vibrations, and single points in four functionals, in PySCF, 2 runs (2 to 11 atoms): 11 to 154 s each on 4 vCPUs (AMD EPYC).", "ωB97X-D3(BJ) relaxations and vibrations, and single points in four functionals, in PySCF (22 atoms): 3,303 s on 8 vCPUs (AMD EPYC).", "search for a reaction's path, with the learned potential OrbMol-v2, 2 runs (33 atoms): 1,416 to 2,072 s each on 16 vCPUs (AMD EPYC, Intel Xeon).", "ωB97X-D3(BJ) saddle search and vibrations, and single points in four functionals, in PySCF (33 atoms): 6,631 s on 16 vCPUs (AMD EPYC).", "ωB97X-D3(BJ) relaxation of a complex, its vibrations, and single points in four functionals, in PySCF (33 atoms): 6,875 s on 16 vCPUs (AMD EPYC)."]}